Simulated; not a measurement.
{"formula": "Ca2La3Sb3O14", "space_group": "R-3m", "property": "elastic stiffness", "method": {"name": "r²SCAN, from the stresses under strains of about 1% with the atoms relaxed, at 0 K", "program": "dft", "known_error": "In our tests of r²SCAN on semiconductors and insulators without moments, the bulk modulus was typically 6% from the measured one (167 crystals), and the shear modulus 4%, mostly too high (57)."}, "notes": ["The constants are the independent ones, in Voigt's notation, with x along a and y in the plane of a and b.", "The first three moduli are a polycrystal's, as Hill's means of Reuss's and Voigt's bounds, and they give the sound speeds and the Debye temperature. The hydrostatic bulk modulus is a single crystal's, in the limit of zero pressure. The minimum conductivity is Cahill's estimate of what vibrations alone would carry in the same solid fully disordered, at high temperature, and isn't the crystal's.", "An elastically stable crystal can still have unstable vibrations.", "The values leave out spin–orbit coupling.", "The remaining notes are on the crystal's structure and ground state.", "The gap in r²SCAN is typically 20 to 30% too narrow, by our tests."], "values": {"bulk_modulus_GPa": 154, "shear_modulus_GPa": 84.5, "young_modulus_GPa": 214, "poisson_ratio": 0.27, "elastically_stable": true, "elastic_constants_GPa": {"C11": 275, "C12": 98.6, "C13": 99.4, "C33": 239, "C44": 87.3, "C14": 13.3}, "density_g_per_cm3": 5.9, "hydrostatic_bulk_modulus_GPa": 153, "bulk_modulus_bounds_GPa": [153, 154], "shear_modulus_bounds_GPa": [83.5, 85.4], "universal_anisotropy_index": 0.12, "bulk_over_shear_modulus": 1.82, "young_moduli_along_x_y_z_GPa": [217, 217, 186], "linear_compressibilities_along_x_y_z_per_TPa": [2.01, 2.01, 2.51], "longitudinal_sound_speed_km_per_s": 6.71, "transverse_sound_speed_km_per_s": 3.78, "mean_sound_speed_km_per_s": 4.21, "debye_temperature_K": 521, "minimum_lattice_thermal_conductivity_W_per_m_K": 1.4}, "structure": {"cell": {"a": 7.602, "c": 18.312}, "sites": [["Ca", "3a", 0, 0, 0], ["Ca", "3b", 0, 0, 0.5], ["La", "9d", 0.5, 0, 0.5], ["Sb", "9e", 0.5, 0, 0], ["O", "6c", 0, 0, 0.1214], ["O", "18h", 0.1328, 0.8672, 0.6814], ["O", "18h", 0.1532, 0.8468, 0.4393]], "relaxed_in": "r²SCAN", "starting_structure": "a guess, made by putting other elements into another crystal's structure, and relaxing or resizing it with learned potentials"}, "ground_state": {"method": "r²SCAN", "program": "dft", "energy_above_hull_meV_per_atom": 0, "magnetic_order": "none"}, "run_times": {"this_property": ["r²SCAN relaxation in a fixed cell for the elastic constants, 4 runs (22 atoms, 4×4×4 k-mesh): from 16 s (3 steps) to 20 s (4 steps) on 16 vCPUs (AMD EPYC), summing to 71 s."]}}